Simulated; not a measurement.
{"formula": "Cs6TaP4", "space_group": "P6_3mc", "property": "band gap", "method": {"name": "HSE06, without phonons or spin–orbit coupling", "program": "dft", "known_error": "We have no test on such magnets, and in our tests on 44 magnetic insulators of 3d metals HSE06 missed the measured gap by 0.7 eV on average."}, "notes": ["HSE06's band edges were sought on its k-mesh, at points where the ground state's bands lie at or near their edges, and where its own levels pointed to a narrower gap. So a place that symmetry doesn't fix is usually taken from those bands, and is only rough.", "HSE06 with spin–orbit coupling isn't set up here for magnets.", "Spin–orbit coupling, which is left out, may change this gap.", "Coordinates of k are in the reciprocal axes of the conventional cell."], "caution": "The crystal's structure or ground state is in some doubt; see the notes after the results.", "values": {"band_gap_eV": 0.2, "gap_type": "direct", "valence_top_at": "near k = (0.18, 0.05, 0)", "conduction_bottom_at": "near k = (0.18, 0.05, 0)", "least_direct_gap_eV": 0.2, "band_gap_with_spin_orbit_eV": null, "sizes_of_the_largest_moments_within_atomic_spheres_μB": {"P": 0.17}}, "structure": {"cell": {"a": 10.761, "c": 8.724}, "sites": [["Cs", "6c", 0.1441, 0.8559, 0], ["Cs", "6c", 0.4631, 0.5369, 0.3098], ["Ta", "2b", "1/3", "2/3", 0.7098], ["P", "2b", "1/3", "2/3", 0.9822], ["P", "6c", 0.211, 0.789, 0.6237]], "relaxed_in": "r²SCAN+rVV10", "starting_structure": "a guess, made by putting other elements into another crystal's structure, and relaxing or resizing it with learned potentials"}, "ground_state": {"method": "r²SCAN+rVV10", "program": "dft", "energy_above_hull_meV_per_atom": 24, "band_gap_eV": 0.0, "band_gap_with_spin_orbit_eV": 0.0, "magnetic_order": "ferromagnetic", "kind_of_order_is_decided_in_this_method": false}, "notes_on_the_results": {"notes": ["Both edges belong to the minority spin.", "The valence bands are as high at M, to within 0.01 eV.", "The remaining notes are on the crystal's structure and ground state.", "The magnetic order is undecided, since a rougher run with opposed spins, which are slight within the atomic spheres, ended near or below parallel spins and wasn't followed up. DFT often gives a metal weak moments that the real one lacks, so this one's may not be real.", "The ground state's Fermi level lies about 0.4 eV below a gap of about 0.8 eV, with 2 holes between them for every 22 atoms."]}, "run_times": {"this_property": ["HSE06 single point with band energies, 4 runs (22 atoms, 3×3×3 k-mesh, spin-polarised): from 2.1 min (bands at 3 k-points) to 5.0 min (bands at 14 k-points) on 32 vCPUs (Intel Xeon), summing to 16 min."]}}